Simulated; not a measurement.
{"film": "amorphous InGaZnO₄ of low density (4.75 g/cm³)", "defect": "one added O", "method": "Plane-wave PAW DFT in our DFT code, at the one k-point (¼, ¼, ¼) and at the film's own fixed lattice. r²SCAN found the structures, with the middle of a smooth cutoff at 330 eV in the searches and then at 540 eV. HSE06, DD-PBE0 and HISS are single points at those structures, at 510 eV. DD-PBE0 has 1/ε∞ = 0.337 of exact exchange, by the film's calculated ε∞, and HISS is a double range-separated hybrid. An even number of electrons was relaxed without spin, and then tested for a lower magnetic state in r²SCAN, but in the hybrids only at a peroxide's saddles with a narrow gap. \"HSE06, relaxed\" is no single point, but has each structure converged again in HSE06. At each charge DFT relaxed starting structures about the site. Where a first round of those gave a form of the wanted sort, with an even number of electrons, a learned potential proposed more. The lowest form of that sort was taken, which needn't be the lowest in the cell. Where hops were searched, it then settled, step by step, into any lower minimum that it reaches with its charge kept, either over less than 0.2 eV or, if that minimum is no hop away, by a way no higher than its lowest hop. The film wasn't annealed about it. At −2 the added O is an oxide ion like the rest, and is taken to be the one that is left over when all O are matched to the perfect film's sites by the least movement. At 0 two O are bonded, as a peroxide. The first starts lay within about 3.5 Å of the chosen O, and were followed wherever they relaxed to. The charge −1, which has one hole within 4.2 Å of the added O, was searched from their forms. A single hole counts as trapped if two atoms have at least 0.45 of its spin in r²SCAN, by Hirshfeld's moments. r²SCAN tends to spread a hole, and to distort the film too little about it. It may find none where a hybrid would, and the hybrids' single points may bind one too weakly. That, or a missed form, would make the correlation energy U too low. So a hole was also relaxed in HSE06 directly, with the metals pushed back from one O near the defect, and the spin set there. It began from r²SCAN's lowest minimum, or from the form with no hole, and r²SCAN's starts may include its result. In \"HSE06, relaxed\", levels and comparisons between sites take the lower of the two forms, unless that hole went over 4.2 Å away. Where it's over 0.1 eV the lower, those comparisons leave out the other methods' values that involve this charge, as a film's means always do. They leave out those values in every method where HSE06's hole didn't stay at the defect, and r²SCAN's lies over 0.2 eV above one that spread or went elsewhere. A hop moves the defect by over 1.5 Å, or changes which anions are bonded to each other. It keeps its charge all the way, and in r²SCAN has a barrier back of at least 0.15 eV. Ways on which the charge leaves for a band weren't aimed at, and don't count. An oxide ion often moves by pushing on the next, so any O within 3 Å of it may make that move. But where the spare's own place moves no more than 1.5 Å, it's called a rearrangement, and isn't ranked among the ion's hops. A peroxide's paths were searched without spin, so a lower one on which its two holes part would be missed. A hop's barrier is r²SCAN's highest saddle over the start, with no zero-point energy or correction for images. Where it has several, those within 0.1 eV of that one were tested too, and some lower ones, as where its prefactor is large. So was every saddle at which a peroxide's bond is over 1.6 Å long, or shared with a third O, as the hybrids raise those. Its rate adds the waiting time over any of them that lengthens the wait by a quarter or more in some method. An untested one may still be the slowest. A rate is along that one way, and counts no time in any minimum but the start. A hop's end may fall further. A single hop may be undone, so these aren't the activation energies of diffusion. Rates are from harmonic transition-state theory with quantum modes and no thermal expansion, times Skodje and Truhlar's tunnelling factor for a parabolic barrier. A prefactor is one saddle's rate divided by exp(−barrier/kT), so it includes the zero-point energy, which the barrier leaves out. Every method's rate has r²SCAN's prefactor, in which any other mode within 15 cm⁻¹ of zero counts as 15. A hop is a site's lowest of its sort in r²SCAN, even where the defect would sooner ionise. A site has no value where none of that sort was converged, and may have none where its search suggests a lower one, so those that have one needn't be typical. Nor has it one in a method in which the hop is shallow, with a filled level at its start or a counted saddle over the conduction edge or within 0.3 eV of it. Of a site's hops that end with the same sort of bonds among anions, only the lowest counts, and none does where a lower way was left unjoined. Two sites that lead to one form and hop count once. Each quantity is over the sites that have it in all the methods shown, if there are at least four, and a method that lacks over a fifth of its sites isn't shown. Any groups are by the metals about the defect's anion at the start.", "film's_making": "The film is modelled by 8 cubic, periodic and stoichiometric cells of 168 atoms, with no surface and no hydrogen of their own. A learned potential cooled each from a melt, at 10 K/ps from 1,900 to 700 K, in a swollen box that it then released, which left it less dense, with wider voids. r²SCAN relaxed the cells to zero pressure, though a cube keeps a shear stress of about 1 GPa, and aged them: it put a vacancy (neutral, and +2) or a proton at each O, or a hydride beside each metal atom, relaxed, undid that and relaxed again, and kept any form that was over 0.04 eV lower with no O–O or metal–metal bond. A wider search can still find lower ones. A sputtered or ALD film isn't made so, and its structure may differ.", "known_errors": {"hops": "At 14 sites of seven such defects in two compositions, r²SCAN's search was repeated with about twice the starts and paths. Two, of F and Cl in an O's place, found lower starts and hadn't ended. Of the others' 14 lowest barriers, eight stayed within 0.05 eV, and six fell, by 3 to 23%, so a lower hop is often missed. Converged again in cells four times as large, in r²SCAN at the lower cutoff, 13 barriers moved by 0.06 eV (root mean square; 4% of their mean), and one of them by about 20%. Another, which moves 26 atoms, didn't converge there. At the same structures, 94 r²SCAN barriers, none of them O₂'s, differed in VASP by 0.05 eV (root mean square; 4% of their mean), and the oxide ion's by 9%. Against the RPA at the same structures, 131 barriers of F, Cl, N₂ and the oxide ion differed by 8% in r²SCAN, 4% in HSE06, 5% in DD-PBE0 and 14% in HISS (root mean squares, over their mean of 1.3 eV). But 31 of a peroxide were on average 5% under the RPA's in r²SCAN, and 28% over it in HSE06, 33% in DD-PBE0 and 55% in HISS. These defects' prefactors weren't tested, and nor was the harmonic approximation."}, "lab_check": {"hops": "We know of no measured barrier or rate that is surely this defect's, so these values are unchecked."}, "density_g/cm³": 4.75, "sites": "16 in 8 cells, each an O that was chosen at random, apart from its cell's others", "sites_at_which_a_hop_was_found,_by_charge": {"−2": 16, "0": 16}, "the barrier of the lowest hop found at charge −2 (the spare oxide ion moves on), in eV": {"sites": 14, "mean": {"r²SCAN": 0.7, "HSE06": 0.73, "DD-PBE0": 0.74, "HISS": 0.77, "HSE06, relaxed": 0.72}, "standard_deviation": {"r²SCAN": 0.19, "HSE06": 0.23, "DD-PBE0": 0.26, "HISS": 0.29, "HSE06, relaxed": 0.23}, "least": {"r²SCAN": 0.31, "HSE06": 0.33, "DD-PBE0": 0.33, "HISS": 0.37, "HSE06, relaxed": 0.32}, "most": {"r²SCAN": 1.01, "HSE06": 1.17, "HSE06, relaxed": 1.16}}, "log10 of the rate per second of the lowest hop found at charge −2 (the spare oxide ion moves on), at 100 °C": {"sites": 14, "mean": {"r²SCAN": 3.5, "HSE06": 3.1, "DD-PBE0": 2.8, "HISS": 2.4, "HSE06, relaxed": 3.2}, "standard_deviation": {"r²SCAN": 2.6, "HSE06": 3.2, "DD-PBE0": 3.6, "HISS": 4.1, "HSE06, relaxed": 3.2}}, "log10 of the rate per second of the lowest hop found at charge −2 (the spare oxide ion moves on), at 250 °C": {"sites": 14, "mean": {"r²SCAN": 6.2, "HSE06": 5.9, "DD-PBE0": 5.7, "HISS": 5.5, "HSE06, relaxed": 6.0}, "standard_deviation": {"r²SCAN": 1.9, "HSE06": 2.3, "DD-PBE0": 2.6, "HISS": 2.9, "HSE06, relaxed": 2.3}}, "log10 of the rate per second of the lowest hop found at charge −2 (the spare oxide ion moves on), at 400 °C": {"sites": 14, "mean": {"r²SCAN": 7.7, "HSE06": 7.5, "DD-PBE0": 7.3, "HISS": 7.1, "HSE06, relaxed": 7.5}, "standard_deviation": {"r²SCAN": 1.6, "HSE06": 1.9, "DD-PBE0": 2.0, "HISS": 2.3, "HSE06, relaxed": 1.9}}, "the barrier of the lowest hop found at charge 0 (the O–O bond passes to another pair of O), in eV": {"sites": 14, "mean": {"r²SCAN": 1.16, "HSE06": 1.58, "DD-PBE0": 1.77, "HISS": 1.95, "HSE06, relaxed": 1.58}, "standard_deviation": {"r²SCAN": 0.15, "HSE06": 0.15, "DD-PBE0": 0.17, "HISS": 0.19, "HSE06, relaxed": 0.15}, "least": {"r²SCAN": 0.97, "HSE06": 1.38, "DD-PBE0": 1.55, "HISS": 1.71, "HSE06, relaxed": 1.39}, "most": {"r²SCAN": 1.48, "HSE06": 1.93, "DD-PBE0": 2.18, "HISS": 2.39, "HSE06, relaxed": 1.95}, "note": "At 14 of them, in some method and with electrons at the conduction edge, the defect may sooner change its charge."}, "log10 of the rate per second of the lowest hop found at charge 0 (the O–O bond passes to another pair of O), at 100 °C": {"sites": 14, "mean": {"r²SCAN": -2.2, "HSE06": -7.9, "DD-PBE0": -10.5, "HISS": -12.9, "HSE06, relaxed": -7.9}, "standard_deviation": {"r²SCAN": 1.6, "HSE06": 1.7, "DD-PBE0": 1.9, "HISS": 2.2, "HSE06, relaxed": 1.8}}, "log10 of the rate per second of the lowest hop found at charge 0 (the O–O bond passes to another pair of O), at 250 °C": {"sites": 14, "mean": {"r²SCAN": 2.2, "HSE06": -1.9, "DD-PBE0": -3.7, "HISS": -5.4, "HSE06, relaxed": -1.9}, "standard_deviation": {"r²SCAN": 1.1, "HSE06": 1.2, "DD-PBE0": 1.3, "HISS": 1.5, "HSE06, relaxed": 1.2}}, "log10 of the rate per second of the lowest hop found at charge 0 (the O–O bond passes to another pair of O), at 400 °C": {"sites": 14, "mean": {"r²SCAN": 4.6, "HSE06": 1.5, "DD-PBE0": 0.0, "HISS": -1.3, "HSE06, relaxed": 1.5}, "standard_deviation": {"r²SCAN": 0.8, "HSE06": 0.9, "DD-PBE0": 1.0, "HISS": 1.2, "HSE06, relaxed": 0.9}}}